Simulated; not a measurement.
{"series": "Solutes and the host's own atoms diffusing along the Σ3 (112)[1-10] symmetric tilt boundary of Co (fcc)", "what_changes": "the moving element", "about": "These values are gathered from the members' own records, and the series may have further members that aren't given here. A pair of members is compared in the methods that have both. The methods disagree on it if two put it in opposite orders, each by more than any stated margin, and it's otherwise too close to tell if one is within that margin. Signs are counted likewise. A percentage is null where the mean size is within the margin. Agreement between methods doesn't show that they're right.", "quantities": [{"quantity": "activation energy in the easiest direction, in eV", "methods_and_checks": ["Each activation energy counts from the lowest state in its own cell, so a boundary that binds the mover can have a higher one than the crystal and still carry more. H, B, C, N and O were made to travel only as interstitials. This sort missed its lab check, of activation energies in metals. Differences between guests in one metal were off by 0.41 eV, or 148% of their measured size. Differences between metals' self-diffusion were off by 0.50 eV, or 54% of their measured size. Most guests' measurements are of the triple product, which includes segregation, and were compared with the route's top over the guest in the perfect crystal. The median of three of our higher-energy boundaries stood for a polycrystal. Each was taken in its easiest direction, though a real polycrystal needs the harder ones too."], "members": [{"member": "H"}, {"member": "B"}, {"member": "C"}, {"member": "N"}, {"member": "P"}, {"member": "S"}, {"member": "Fe"}, {"member": "Co's own atoms"}, {"member": "Cu"}]}, {"quantity": "segregation energy of the lowest state, in eV (negative where it's bound)", "methods_and_checks": ["Each activation energy counts from the lowest state in its own cell, so a boundary that binds the mover can have a higher one than the crystal and still carry more. H, B, C, N and O were made to travel only as interstitials. This sort missed its lab check, of activation energies in metals. Differences between guests in one metal were off by 0.41 eV, or 148% of their measured size. Differences between metals' self-diffusion were off by 0.50 eV, or 54% of their measured size. Most guests' measurements are of the triple product, which includes segregation, and were compared with the route's top over the guest in the perfect crystal. The median of three of our higher-energy boundaries stood for a polycrystal. Each was taken in its easiest direction, though a real polycrystal needs the harder ones too."], "members": [{"member": "H"}, {"member": "B"}, {"member": "C"}, {"member": "N"}, {"member": "P"}, {"member": "S"}, {"member": "Fe"}, {"member": "Cu"}]}, {"quantity": "activation energy in the easiest direction less the perfect crystal's, in eV", "methods_and_checks": ["Each activation energy counts from the lowest state in its own cell, so a boundary that binds the mover can have a higher one than the crystal and still carry more. H, B, C, N and O were made to travel only as interstitials. This sort missed its lab check, of activation energies in metals. Differences between guests in one metal were off by 0.41 eV, or 148% of their measured size. Differences between metals' self-diffusion were off by 0.50 eV, or 54% of their measured size. Most guests' measurements are of the triple product, which includes segregation, and were compared with the route's top over the guest in the perfect crystal. The median of three of our higher-energy boundaries stood for a polycrystal. Each was taken in its easiest direction, though a real polycrystal needs the harder ones too."], "members": [{"member": "H"}, {"member": "B"}, {"member": "C"}, {"member": "N"}, {"member": "P"}, {"member": "S"}, {"member": "Fe"}, {"member": "Co's own atoms"}, {"member": "Cu"}]}, {"quantity": "activation energy of that mover's dilute flux in the easiest direction less the perfect crystal's, in eV (with the segregation energy counted)", "methods_and_checks": ["Each activation energy counts from the lowest state in its own cell, so a boundary that binds the mover can have a higher one than the crystal and still carry more. H, B, C, N and O were made to travel only as interstitials. This sort missed its lab check, of activation energies in metals. Differences between guests in one metal were off by 0.41 eV, or 148% of their measured size. Differences between metals' self-diffusion were off by 0.50 eV, or 54% of their measured size. Most guests' measurements are of the triple product, which includes segregation, and were compared with the route's top over the guest in the perfect crystal. The median of three of our higher-energy boundaries stood for a polycrystal. Each was taken in its easiest direction, though a real polycrystal needs the harder ones too."], "members": [{"member": "H"}, {"member": "B"}, {"member": "C"}, {"member": "N"}, {"member": "P"}, {"member": "S"}, {"member": "Fe"}, {"member": "Cu"}]}]}